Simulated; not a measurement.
{"material": "P-62m TaN(10-11) on Cmc2₁ Ca₃Ti₂O₇(100)", "family": "metals on semiconductors and insulators", "design": {"substrate": "Ca3Ti2O7", "film": "TaN", "fit": 1}, "method": "One abrupt interface between two stoichiometric slabs in vacuum, at 0 K, with the film strained to the substrate. Indices are on the axes of each space group's standard setting. Each crystal was relaxed beforehand in r²SCAN+rVV10 in VASP. The learned potential PET-MAD ranked its faces and endings, and with D3 chose the arrangement, and but for magnetic metals and some other magnets set the film's thinning and inner displacements and each slab's far face, which DFT holds as they are. r²SCAN+rVV10 in our DFT code (PAW, 480 eV, dipole correction) relaxed up to 6 Å on each side of the interface, and the same atoms of each slab alone, for up to three pairs of endings. The values are those of the pair with the highest work of separation less the cost of its two cuts, which is the potential's less what the bare slabs gain in DFT. Band edges are those of the unstrained bulk crystals in HSE06, plus any spin–orbit shift from r²SCAN in VASP, lined up by the atoms' potentials in each slab's middle, and followed to the interface along any field there.", "check_against_measurements": {"summary": "The barriers were compared with published measurements on 249 pairs, whatever face was measured and with a pair's two barriers related by its measured gap, and were 0.45 eV off for electrons and 0.53 for holes (root mean square), with the largest misses on wide gaps. Their differences between two substrates under one metal beat predicting none, though for electrons only narrowly without the gaps of over 5 eV, but those between two metals on one substrate didn't: they were 0.44 eV off against 0.38, though 70% of those measured at 0.2 eV or more had the right sign. The works were compared with those of 62 pairs, mostly from liquid drops on ceramics or glass and then raised by 28% (the median by which the solid metals' calculated surface energies exceed their liquids' measured surface tensions), and were 0.76 J/m² too high on average, most of all on nitrides, SiC and diamond, and their differences were worse than predicting none (1.04 against 0.54 J/m²). The dipole is unchecked. Where two metals' barriers were calculated to differ by 0.65 eV or more, the measured difference was typically a third of that, so a ranking of metals is the calculation's, and may not hold in real contacts. The 25 electron barriers that were calculated at 0.6 eV or less, with 1.5 eV or more for holes, were 0.5 eV too low on average. About a fifth of the library was added after this comparison: most of its magnets, ordered alloys and semimetals, every crystal of over 24 atoms, and those with Pr, Nd or a noble gas. Eleven electron barriers with those metals, seven of them Cr's, were then 0.77 eV off, or 0.43 without Cr on BN, which was 2.2 eV too low. Three more were stopped unfinished.", "properties": {"electron barrier": {"bar": "missed, with an error in a change of substrate of 0.63 eV, against a bar of 0.40 and 1.31 for predicting no change", "least_change_taken_as_resolved": "0.65 eV"}, "hole barrier": {"bar": "missed, with an error in a change of substrate of 0.80 eV, against a bar of 0.40 and 1.71 for predicting no change", "least_change_taken_as_resolved": "0.8 eV"}}, "failed": {"a barrier's change between two metals on one substrate": "an error of 0.44 eV, against a bar of 0.40 and 0.38 for predicting no change", "work of separation": "an error in a change of 1.04 J/m², against a bar of 0.45 and 0.54 for predicting no change"}}, "known_limit": "Against measurements of liquid metals on crystals with a gap, this method's works of separation did worse than predicting no change. They are those of ideal, clean faces, and can be many times the measured ones, above all on diamond, SiC and nitrides. Our DFT code often warns that a k-mesh, which is shifted off Γ, lacks the crystal's symmetry. For 107 bulk crystals with that warning, the HSE06 gaps were within 0.1 eV of VASP's. Its effect on the slabs is untested.", "warnings": ["Nothing tests how far the two crystals would react in time, or whether this interface could be grown. Other faces, endings or oxygen contents can give very different values."], "caution": "Some of these results are doubtful; see the notes after them.", "substrate": {"formula": "Ca3Ti2O7", "space_group": "Cmc2_1", "lattice_lengths_A": [19.41, 5.4, 5.436], "face": "(100)", "cells_in_the_ending": 1, "outer_planes_before_relaxing": "Ca₂O₂, Ti₂O₂ at 1.8 Å, O₂ at 2.2 Å", "on_the_relaxed_bare_face": "each element's outermost atom lies at a depth of 0.0 Å for O, 0.2 Å for Ca and 1.9 Å for Ti", "hse06_gap_eV": 4.03, "r2scan_rvv10_gap_without_spin_orbit_coupling_eV": 2.87, "spin_orbit_coupling_included": false, "bare_ionisation_energy_eV": 5.39, "bare_electron_affinity_eV": 1.36}, "film": {"formula": "TaN", "space_group": "P-62m", "lattice_lengths_A": [5.193, 5.193, 2.905], "face": "(10-11)", "cells_in_the_ending": 1, "outer_planes_before_relaxing": "N, Ta at 0.6 Å, TaN at 1.0 Å, Ta at 1.4 Å", "on_the_relaxed_bare_face": "each element's outermost atom lies at a depth of 0.0 Å for N and 0.5 Å for Ta", "note": "The lattice lengths are the unstrained crystal's, and the bare levels the strained film's.", "bare_work_function_eV": 4.0}, "fit": "2 cells of TaN(10-11) on 2 of Ca₃Ti₂O₇(100), with [1-210] along [010], in 58.7 Å² and 156 atoms; the film is strained by +4.0% and +1.5% in the plane and −1.3% along its normal", "values": {"electron_barrier_eV": 0.16, "hole_barrier_eV": 3.87, "work_of_separation_J_per_m2": 1.7, "shortest_distance_across_A": 1.9, "interface_dipole_eV": 2.48}, "standard_errors": {"electron_barrier_eV": 0.2, "hole_barrier_eV": 0.2, "interface_dipole_eV": 0.2}, "definitions": {"electron_barrier_eV": "The substrate's conduction edge less the Fermi level.", "hole_barrier_eV": "The Fermi level less the substrate's valence edge.", "work_of_separation_J_per_m2": "The energy to part the interface into two relaxed slabs, with the film still strained.", "shortest_distance_across_A": "The shortest distance between an atom of the substrate and one of the film.", "interface_dipole_eV": "How far joining raises the film's levels against the substrate's, from where a common vacuum level puts them.", "standard_errors": "Rough allowances for tied endings, a field in a slab, charge in r²SCAN's bands or a semimetal's gap on the k-mesh. They aren't statistical, and leave out the method's own error."}, "search": ["the learned potential PET-MAD, with D3's dispersion, relaxed 32 placings, and has a work of separation of 1.76 J/m² for this one", "Ca₃Ti₂O₇ ends, before relaxing and in one cell of its face, in Ca₂O₂, Ti₂O₂ at 1.8 Å, O₂ at 2.2 Å", "TaN ends, before relaxing and in one cell of its face, in N, Ta at 0.6 Å, TaN at 1.0 Å, Ta at 1.4 Å"], "other_endings": [], "bonding": "shortest distance across 1.90 Å (Ta–O, the film's atom first); contacts within 1.17 times their covalent radii and 0.7 Å of both atoms' shortest: Ta–O 5.1 per nm² at 1.90–2.54 Å, N–Ca 5.1 per nm² at 2.44–2.74 Å, Ta–Ca 3.4 per nm² at 3.15–3.18 Å", "structure": {"cell_A": [[5.4, 0.0, 0.0], [0.0, 10.871, 0.0], [0.0, 0.0, 44.8]], "symbols": "O O Ca Ca O O Ti Ti O O Ca Ca O O O O Ti Ti O O Ca Ca O O O O Ca Ca O O Ti Ti O O Ca Ca O O O O Ti Ti O O Ca Ca O O O O Ca Ca O O Ti Ti O O Ca Ca O O O O Ti Ti O O Ca Ca O O O O Ca Ca O O Ti Ti O O Ca Ca O O O O Ti Ti O O Ca Ca O O N Ta Ta N Ta N N Ta Ta N Ta N N Ta Ta N Ta N N Ta Ta N Ta N N Ta Ta N Ta N N Ta Ta N Ta N N Ta Ta N Ta N N Ta Ta N Ta N N Ta Ta N Ta N N Ta Ta N Ta N", "substrate_atoms": 96, "positions_from_the_learned_potential_A": [[1.7, 2.78, 7.25], [3.7, 0.07, 7.25], [1.46, 0.46, 7.46], [3.95, 3.18, 7.46], [0.25, 4.52, 8.87], [5.15, 1.8, 8.87], [1.35, 2.98, 9.1], [4.05, 0.26, 9.11], [2.46, 1.29, 9.41], [2.95, 4.01, 9.41], [4.04, 2.73, 11.07], [1.36, 0.01, 11.07], [4.43, 0.29, 11.05], [0.97, 3.01, 11.05], [2.91, 4.06, 12.68], [2.49, 1.34, 12.68], [4.05, 0.23, 12.97], [1.35, 2.95, 12.97], [5.19, 1.77, 13.21], [0.21, 4.49, 13.21], [4.01, 3.12, 14.68], [1.39, 0.41, 14.68], [3.71, 0.1, 14.88], [1.69, 2.82, 14.88], [4.39, 2.82, 16.91], [1.01, 0.1, 16.91], [4.09, 0.41, 17.11], [1.31, 3.12, 17.11], [2.91, 4.49, 18.58], [2.49, 1.77, 18.58], [4.05, 2.95, 18.82], [1.35, 0.23, 18.82], [5.19, 1.34, 19.11], [0.21, 4.06, 19.11], [1.33, 2.75, 20.73], [4.07, 10.87, 20.74], [1.72, 0.33, 20.73], [3.72, 3.14, 20.87], [0.03, 4.21, 22.94], [5.17, 1.43, 22.41], [1.35, 0.24, 22.59], [3.94, 2.84, 22.76], [2.34, 1.85, 22.76], [2.74, 4.41, 23.34], [1.15, 2.76, 24.47], [4.07, 10.67, 24.62], [1.08, 0.13, 24.71], [4.03, 2.1, 24.76], [1.7, 8.22, 7.25], [3.7, 5.5, 7.25], [1.46, 5.89, 7.46], [3.95, 8.62, 7.46], [0.25, 9.96, 8.87], [5.15, 7.24, 8.87], [1.35, 8.41, 9.1], [4.05, 5.7, 9.11], [2.46, 6.73, 9.41], [2.95, 9.45, 9.41], [4.04, 8.17, 11.07], [1.36, 5.44, 11.07], [4.43, 5.73, 11.05], [0.97, 8.44, 11.05], [2.91, 9.5, 12.68], [2.49, 6.78, 12.68], [4.05, 5.66, 12.97], [1.35, 8.38, 12.97], [5.19, 7.2, 13.21], [0.21, 9.92, 13.21], [4.01, 8.56, 14.68], [1.39, 5.84, 14.68], [3.71, 5.54, 14.88], [1.69, 8.26, 14.88], [4.39, 8.26, 16.91], [1.01, 5.54, 16.91], [4.09, 5.84, 17.11], [1.31, 8.56, 17.11], [2.91, 9.92, 18.58], [2.49, 7.2, 18.58], [4.05, 8.38, 18.82], [1.35, 5.66, 18.82], [5.19, 6.78, 19.11], [0.21, 9.5, 19.11], [1.33, 8.19, 20.7], [4.11, 5.48, 20.74], [1.7, 5.46, 20.85], [3.65, 8.44, 20.69], [0.18, 9.6, 22.27], [5.32, 6.85, 22.33], [1.44, 5.6, 22.67], [4.09, 8.35, 22.59], [2.62, 7.09, 22.77], [2.86, 9.92, 22.8], [1.36, 8.61, 24.09], [4.25, 5.94, 24.35], [1.1, 6.54, 24.98], [4.43, 8.37, 24.39], [5.07, 0.41, 37.55], [4.1, 2.04, 36.96], [1.31, 4.38, 36.7], [4.7, 4.14, 36.8], [1.38, 0.73, 36.35], [2.36, 2.78, 35.87], [5.11, 1.9, 35.22], [4.04, 3.76, 34.72], [4.02, 0.38, 34.34], [1.94, 0.41, 34.33], [1.36, 2.5, 33.95], [2.41, 4.37, 33.4], [5.11, 3.51, 32.85], [1.35, 10.83, 32.32], [4.03, 2.04, 31.93], [1.94, 2.04, 31.92], [1.35, 4.11, 31.54], [5.09, 0.57, 30.98], [5.12, 5.15, 30.48], [1.33, 1.55, 29.87], [4.02, 3.66, 29.57], [1.94, 3.64, 29.55], [4.04, 0.31, 29.04], [5.09, 2.18, 28.6], [2.33, 1.27, 27.92], [1.32, 3.31, 27.56], [3.98, 5.18, 27.31], [4.63, 10.78, 27.0], [4.0, 2.16, 26.72], [5.09, 3.91, 26.34], [2.37, 5.84, 37.55], [1.4, 7.48, 36.96], [4.01, 9.81, 36.7], [2.0, 9.57, 36.8], [4.08, 6.17, 36.35], [5.06, 8.21, 35.87], [2.41, 7.33, 35.22], [1.34, 9.19, 34.72], [1.32, 5.82, 34.34], [4.64, 5.85, 34.33], [4.06, 7.94, 33.95], [5.11, 9.8, 33.4], [2.41, 8.94, 32.85], [4.05, 5.39, 32.32], [1.33, 7.47, 31.93], [4.64, 7.47, 31.92], [4.04, 9.57, 31.51], [2.43, 6.01, 31.03], [2.39, 10.56, 30.41], [4.07, 7.03, 29.91], [1.32, 9.09, 29.5], [4.66, 9.11, 29.47], [1.36, 5.77, 29.2], [2.43, 7.62, 28.63], [5.11, 6.73, 28.02], [3.99, 8.69, 27.47], [1.27, 10.69, 26.87], [1.99, 5.27, 27.26], [1.39, 7.26, 26.75], [2.33, 9.07, 26.25]], "relaxed_positions_A": [[1.7, 2.78, 7.25], [3.7, 0.07, 7.25], [1.46, 0.46, 7.46], [3.95, 3.18, 7.46], [0.25, 4.52, 8.87], [5.15, 1.8, 8.87], [1.35, 2.98, 9.1], [4.05, 0.26, 9.11], [2.46, 1.29, 9.41], [2.95, 4.01, 9.41], [4.04, 2.73, 11.07], [1.36, 0.01, 11.07], [4.43, 0.29, 11.05], [0.97, 3.01, 11.05], [2.91, 4.06, 12.68], [2.49, 1.34, 12.68], [4.05, 0.23, 12.97], [1.35, 2.95, 12.97], [5.19, 1.77, 13.21], [0.21, 4.49, 13.21], [4.01, 3.12, 14.68], [1.39, 0.41, 14.68], [3.71, 0.1, 14.88], [1.69, 2.82, 14.88], [4.39, 2.82, 16.91], [1.01, 0.1, 16.91], [4.09, 0.41, 17.11], [1.31, 3.12, 17.11], [2.91, 4.49, 18.58], [2.49, 1.77, 18.58], [4.05, 2.95, 18.82], [1.35, 0.23, 18.82], [5.19, 1.34, 19.11], [0.21, 4.06, 19.11], [1.32, 2.72, 20.73], [4.07, 10.85, 20.75], [1.72, 0.32, 20.72], [3.73, 3.17, 20.88], [0.06, 4.18, 23.0], [5.14, 1.42, 22.42], [1.34, 0.24, 22.64], [3.93, 2.86, 22.73], [2.34, 1.86, 22.73], [2.76, 4.41, 23.37], [1.22, 2.72, 24.51], [4.11, 10.69, 24.59], [1.07, 0.12, 24.59], [3.92, 2.07, 24.85], [1.7, 8.22, 7.25], [3.7, 5.5, 7.25], [1.46, 5.89, 7.46], [3.95, 8.62, 7.46], [0.25, 9.96, 8.87], [5.15, 7.24, 8.87], [1.35, 8.41, 9.1], [4.05, 5.7, 9.11], [2.46, 6.73, 9.41], [2.95, 9.45, 9.41], [4.04, 8.17, 11.07], [1.36, 5.44, 11.07], [4.43, 5.73, 11.05], [0.97, 8.44, 11.05], [2.91, 9.5, 12.68], [2.49, 6.78, 12.68], [4.05, 5.66, 12.97], [1.35, 8.38, 12.97], [5.19, 7.2, 13.21], [0.21, 9.92, 13.21], [4.01, 8.56, 14.68], [1.39, 5.84, 14.68], [3.71, 5.54, 14.88], [1.69, 8.26, 14.88], [4.39, 8.26, 16.91], [1.01, 5.54, 16.91], [4.09, 5.84, 17.11], [1.31, 8.56, 17.11], [2.91, 9.92, 18.58], [2.49, 7.2, 18.58], [4.05, 8.38, 18.82], [1.35, 5.66, 18.82], [5.19, 6.78, 19.11], [0.21, 9.5, 19.11], [1.33, 8.2, 20.7], [4.1, 5.52, 20.73], [1.71, 5.45, 20.86], [3.65, 8.38, 20.7], [0.18, 9.57, 22.26], [5.32, 6.82, 22.37], [1.43, 5.58, 22.67], [4.08, 8.36, 22.61], [2.61, 7.08, 22.83], [2.87, 9.91, 22.79], [1.36, 8.6, 24.11], [4.23, 5.95, 24.36], [1.04, 6.56, 25.08], [4.43, 8.4, 24.42], [5.06, 0.44, 37.63], [4.08, 2.07, 37.04], [1.3, 4.41, 36.78], [4.69, 4.17, 36.88], [1.36, 0.76, 36.43], [2.34, 2.81, 35.96], [5.1, 1.93, 35.31], [4.03, 3.79, 34.8], [4.0, 0.42, 34.42], [1.93, 0.45, 34.42], [1.34, 2.54, 34.03], [2.4, 4.4, 33.48], [5.1, 3.54, 32.94], [1.34, 10.86, 32.4], [4.01, 2.07, 32.01], [1.93, 2.07, 32.01], [1.33, 4.14, 31.63], [5.08, 0.59, 31.06], [5.1, 5.18, 30.57], [1.31, 1.58, 29.96], [4.01, 3.67, 29.66], [1.93, 3.67, 29.65], [4.03, 0.35, 29.13], [5.08, 2.19, 28.68], [2.35, 1.31, 28.04], [1.32, 3.32, 27.63], [3.98, 5.21, 27.41], [4.61, 10.77, 27.09], [4.0, 2.19, 26.78], [5.08, 3.91, 26.44], [2.36, 5.88, 37.63], [1.38, 7.51, 37.04], [3.99, 9.85, 36.78], [1.99, 9.6, 36.88], [4.06, 6.2, 36.43], [5.04, 8.24, 35.96], [2.4, 7.37, 35.31], [1.33, 9.23, 34.8], [1.3, 5.85, 34.42], [4.63, 5.88, 34.42], [4.04, 7.97, 34.03], [5.1, 9.84, 33.48], [2.4, 8.98, 32.94], [4.04, 5.42, 32.4], [1.31, 7.51, 32.01], [4.63, 7.51, 32.01], [4.03, 9.6, 31.59], [2.41, 6.03, 31.11], [2.39, 10.61, 30.51], [4.04, 7.06, 29.99], [1.31, 9.13, 29.6], [4.63, 9.14, 29.57], [1.34, 5.79, 29.28], [2.42, 7.62, 28.72], [5.1, 6.79, 28.11], [3.94, 8.72, 27.54], [1.25, 10.65, 27.1], [1.97, 5.28, 27.37], [1.39, 7.26, 26.81], [2.28, 9.06, 26.33]], "largest_force_eV_per_A": 0.061}, "notes_on_the_results": {"warnings": ["The Fermi level has reached r²SCAN's own conduction band, whose carriers hold it back, so the barriers are less sure. The edges are read just behind the relaxed atoms.", "The crystals have begun to react or mix, and the values include that. These atoms have lost at least half of their shortest bonds to their own crystal, and are bonded to the other: 1 O of Ca₃Ti₂O₇ (from Ti to Ta)."]}, "run_times": ["structure search with the learned potential PET-MAD and D3 (156 atoms): 453 s on 16 vCPUs (AMD EPYC).", "r²SCAN+rVV10 potentials and edges of a bulk crystal in our DFT code (24 atoms): 9 s on 16 vCPUs (AMD EPYC).", "HSE06 band edges of a bulk crystal in our DFT code (24 atoms): 19 s on 60 vCPUs (AMD EPYC).", "r²SCAN+rVV10 relaxation of a slab in our DFT code, 3 runs (60 to 156 atoms): 53 to 641 s each on 16 vCPUs (AMD EPYC).", "r²SCAN+rVV10 single point of a slab in our DFT code, 3 runs (60 to 156 atoms): 39 to 304 s each on 16 vCPUs (AMD EPYC)."]}